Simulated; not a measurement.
{"subject": "a clean grain boundary", "material": "TaN (WC type)", "boundary": "(10-16) twin boundary", "method": "Plane-wave PAW DFT in our DFT code, at 0 K, without vibrations or spin–orbit coupling. The cell is a periodic bicrystal of 108 atoms, with two equivalent boundaries about 13 Å apart. r²SCAN relaxed its atoms (to 0.01 eV/Å, from a shaken start in place of the program's test for saddles) and its third vector, with the other two held at r²SCAN's bulk lattice. The boundary's energy is the bicrystal's excess over the perfect crystal, on the same k-points in the plane. The work of separation is the energy to part one boundary into two faces in 2 times its repeat, so it has no plastic work and no larger reconstruction. The faces are as the cut leaves them, and may keep part of the boundary. They may also be rough, or rebuild within that repeat as they relax. r²SCAN relaxed the faces on a coarser mesh, and their energy is on one as fine as the bicrystal's. The values in PBEsol and RPBE are single points on r²SCAN's structures, scaled evenly to each method's own bulk volume. The bicrystal's mesh has 80 k-points, a Gaussian smearing of 0.15 eV is extrapolated to none, and the smooth cutoff's middle is 510 eV in r²SCAN, 480 eV in PBEsol and 480 eV in RPBE. The search for lower electronic states was on for these energies.", "search": "Potentials only proposed the structures. 4,917 trials, many with annealing, varied the grains' slide and the boundary's number of atoms, in repeats of up to 2 coincidence cells, at the crystal's own composition. Most ran on the learned potential NEP89, and the learned potential PET-MAD ranked the best. The first two searches, which were independent, did not end on the same energy. r²SCAN relaxed 4 candidates, and this is the lowest that ended soundly, or the simplest within 0.003 J/m² plus 0.7% of it. The cut is the weaker in r²SCAN of the two weakest that the potential found in 749 trials, in the boundary's own repeat and a larger one. It tried flat and wavy cuts, and others from annealing which side each atom goes to, on a fitted count of broken bonds.", "lab_check": "Our energies of conducting compounds' boundaries have no lab check, as we found no usable measurement.", "our_tests": "These are of samples from all our crystals. Of 62 boundaries searched again, about three times as long and from other seeds, 4 fell by 3 to 5% in energy and no other by over 1%. In 30, grains 1.7 times as thick changed the energy by 1.3% on average (at most 6.5%), and the excess volume by 0.03 Å (10% of its mean). Relaxing 13 again, with no symmetry and the program's own tolerances and test for saddles, left 12 within 0.5%, while one grain of the other transformed. On six, VASP's r²SCAN was within 3% of our DFT code's in the work of separation, and in the energy within 4%, or 0.003 J/m² for a twin of 0.02.", "doubts": ["Its work of separation is an upper bound, as a larger repeat or a further search may find a weaker cut."], "geometry": {"relation": "The upper grain is the lower one turned by 180° about the boundary's normal.", "disorientation_deg": 63, "lower_grain's_directions": {"x": "[1-210]", "y": "[30-3-1]"}, "r²SCAN_lattice_constants_A": [2.937, 2.937, 2.885], "in_series": ["twins by 180° on planes through [1-210], at 21° (twice the plane's angle to (0001))"]}, "boundary_energy_J_m2": {"r²SCAN": 2.67, "PBEsol": 2.688, "RPBE": 2.356}, "work_of_separation_J_m2": {"r²SCAN": 3.81, "PBEsol": 4.12, "RPBE": 2.87}, "agreement": "The methods agree on the sign of the boundary's energy, and span 12% of r²SCAN's value. The methods agree on the sign of the work of separation, and span 33% of r²SCAN's value.", "r²SCAN_plain_faces": {"about": "r²SCAN relaxed the perfect crystal's slab, 14 Å thick or more and in its smallest repeat, at the flat cut on this plane that the potential found weakest. Where the grains' planes differ, it's the mean of their two slabs. They weren't rebuilt, and here lie well above the faces that the boundary's own cut leaves. The work to those faces is the work of that cleaving less the boundary's energy.", "work_of_cleaving_the_perfect_crystal_J_m2": 7.73, "work_of_separation_to_those_faces_J_m2": 5.06}, "r²SCAN_form": {"about": "A bond joins unlike atoms within 2.78 Å, so any between like atoms go uncounted. An atom is disturbed if its nearest shells, of twelve or more atoms, lie, as a root mean square, over a tenth of the shortest bond from their places in either grain. A hole's radius is the distance from its middle to the nearest nucleus. Counts are for one boundary.", "excess_volume_A3_per_A2": 0.26, "repeat_in_coincidence_cells": 1, "repeat's_area_A2": 45.6, "the_boundary's_plane_is": "no mirror or glide plane", "disturbed_atoms_per_nm2": 43.9, "net_bonds_missing_per_nm2": 8.8, "bonds_cut_in_separation_per_nm2": 30.7, "shortest_distances_A": {"bicrystal": {"N–N": 2.44, "N–Ta": 2.06, "Ta–Ta": 2.69}, "bulk": {"N–N": 2.88, "N–Ta": 2.23, "Ta–Ta": 2.88}}, "roomiest_hole's_radius_A": {"bicrystal": 2.21, "bulk": 1.84}}, "r²SCAN_sites": {"about": "The 12 most disturbed of the boundary's unlike sites, and then the bulk's.", "columns": ["element", "height_over_the_boundary_A", "in_each_repeat", "bonds", "shortest_bond_A", "mean_bond_A", "voronoi_volume_A3", "bader_charge_e"], "rows": [["N", 0.55, 1, 6, 2.14, 2.16, 9.9, -1.78], ["N", -0.68, 1, 5, 2.06, 2.07, 10.1, -1.69], ["N", 0.65, 1, 6, 2.3, 2.39, 13.2, -1.65], ["Ta", -0.67, 1, 5, 2.07, 2.16, 11.8, 1.66], ["Ta", 0.51, 1, 6, 2.08, 2.11, 9.7, 2.05], ["N", -0.84, 1, 6, 2.24, 2.34, 12.4, -1.68], ["N", -0.82, 1, 6, 2.12, 2.19, 10.3, -1.74], ["N", -1.84, 1, 4, 2.07, 2.08, 12.7, -1.59], ["Ta", 1.64, 1, 4, 2.16, 2.18, 13.3, 1.13], ["Ta", 0.76, 1, 5, 2.29, 2.35, 13.9, 1.43], ["N", 1.77, 1, 5, 2.09, 2.11, 10.5, -1.64], ["Ta", 0.59, 1, 6, 2.21, 2.23, 10.9, 1.67], ["Ta", "bulk", null, 6, 2.23, 2.23, 10.8, 1.66], ["N", "bulk", null, 6, 2.23, 2.23, 10.8, -1.66]]}, "r²SCAN_other_forms": [{"repeat_in_coincidence_cells": 1, "boundary_energy_J_m2": 2.678, "excess_volume_A3_per_A2": 0.32}, {"repeat_in_coincidence_cells": 1, "boundary_energy_J_m2": 2.826, "excess_volume_A3_per_A2": 0.44}], "r²SCAN_structure": {"about": "The relaxed bicrystal, in Cartesian Å. One boundary lies at z = 13.01, and the other at about 0.", "cell": [[2.937, 0.0, 0.0], [0.0, 15.529, 0.0], [0.0, 0.0, 26.022]], "atoms": ["Ta 0.00 9.70 0.51", "N 1.47 3.61 0.55", "Ta 1.47 12.24 0.59", "N 0.00 6.17 0.65", "Ta 0.00 14.77 0.76", "Ta 1.47 1.72 1.64", "N 1.47 8.84 1.77", "Ta 0.00 4.29 1.98", "N 0.00 11.26 1.99", "N 1.47 13.76 2.19", "Ta 1.47 6.80 2.35", "N 0.00 0.68 2.83", "Ta 0.00 9.32 3.18", "N 1.47 3.20 3.30", "Ta 1.47 11.85 3.48", "N 0.00 5.72 3.67", "Ta 0.00 14.32 3.85", "N 1.47 8.20 4.33", "Ta 1.47 1.26 4.41", "N 0.00 10.75 4.79", "Ta 0.00 3.78 4.86", "N 1.47 13.25 5.16", "Ta 1.47 6.28 5.29", "N 0.00 0.18 5.66", "Ta 0.00 8.78 5.87", "N 1.47 2.68 6.14", "Ta 1.47 11.30 6.32", "N 0.00 5.17 6.56", "Ta 0.00 13.80 6.74", "N 1.47 7.67 7.07", "Ta 1.47 0.74 7.28", "N 0.00 10.21 7.58", "Ta 0.00 3.22 7.74", "N 1.47 12.69 7.99", "Ta 1.47 5.75 8.12", "N 0.00 15.19 8.50", "Ta 0.00 8.27 8.63", "N 1.47 2.13 9.05", "Ta 1.47 10.77 9.18", "N 0.00 4.64 9.39", "Ta 0.00 13.25 9.55", "N 1.47 7.18 9.81", "Ta 1.47 0.16 10.18", "N 0.00 9.72 10.46", "Ta 0.00 2.65 10.68", "N 1.47 12.19 10.83", "Ta 1.47 5.21 10.88", "N 0.00 14.59 11.17", "Ta 0.00 7.80 11.40", "Ta 1.47 10.29 12.12", "N 1.47 1.57 12.17", "N 0.00 4.19 12.19", "N 1.47 6.69 12.34", "Ta 0.00 12.89 12.34", "Ta 0.00 5.83 13.52", "N 1.47 11.92 13.56", "Ta 1.47 3.29 13.60", "N 0.00 9.36 13.66", "Ta 0.00 0.76 13.77", "Ta 1.47 13.81 14.65", "N 1.47 6.69 14.78", "Ta 0.00 11.24 14.99", "N 0.00 4.27 15.00", "N 1.47 1.77 15.20", "Ta 1.47 8.72 15.36", "N 0.00 14.85 15.84", "Ta 0.00 6.21 16.19", "N 1.47 12.33 16.31", "Ta 1.47 3.68 16.49", "N 0.00 9.81 16.68", "Ta 0.00 1.20 16.86", "N 1.47 7.33 17.34", "Ta 1.47 14.27 17.43", "N 0.00 4.77 17.80", "Ta 0.00 11.75 17.87", "N 1.47 2.28 18.17", "Ta 1.47 9.25 18.30", "N 0.00 15.35 18.67", "Ta 0.00 6.75 18.89", "N 1.47 12.85 19.15", "Ta 1.47 4.23 19.33", "N 0.00 10.36 19.57", "Ta 0.00 1.73 19.75", "N 1.47 7.86 20.08", "Ta 1.47 14.78 20.29", "N 0.00 5.32 20.59", "Ta 0.00 12.31 20.75", "N 1.47 2.84 21.01", "Ta 1.47 9.78 21.13", "N 0.00 0.34 21.51", "Ta 0.00 7.25 21.64", "N 1.47 13.40 22.06", "Ta 1.47 4.76 22.19", "N 0.00 10.89 22.40", "Ta 0.00 2.27 22.56", "N 1.47 8.35 22.83", "Ta 1.47 15.37 23.20", "N 0.00 5.81 23.47", "Ta 0.00 12.88 23.69", "N 1.47 3.34 23.84", "Ta 1.47 10.32 23.89", "N 0.00 0.94 24.18", "Ta 0.00 7.73 24.41", "Ta 1.47 5.24 25.13", "N 1.47 13.96 25.18", "N 0.00 11.34 25.20", "N 1.47 8.84 25.35", "Ta 0.00 2.64 25.36"]}, "notes_on_the_results": {"doubts": ["In r²SCAN, PBEsol and RPBE the cleaved cell is spin-polarised."]}, "run_times": ["search for the boundary's low forms, on the learned potential NEP89 (in LAMMPS) and the learned potential PET-MAD, 4 runs: 1,120 to 1,474 s each on 16 vCPUs (AMD EPYC, Intel Xeon).", "r²SCAN relaxation of the bulk, in our DFT code (2 atoms): 33 s on 16 vCPUs (AMD EPYC).", "r²SCAN relaxation of one form of the boundary, with single points of it and of the perfect crystal, in our DFT code, 3 runs (104 to 108 atoms): 1,131 to 1,518 s each on 16 vCPUs (AMD EPYC, Intel Xeon).", "r²SCAN relaxation of one form of the boundary, with single points of it and of the perfect crystal, in our DFT code (216 atoms): 4,875 s on 32 vCPUs (Intel Xeon).", "r²SCAN single points of the bicrystal and the perfect crystal, in our DFT code (108 atoms): 2,897 s on 32 vCPUs (AMD EPYC 9755).", "search for the weakest cut, on the learned potential PET-MAD, 2 runs (108 to 216 atoms): 94 to 212 s each on 16 vCPUs (AMD EPYC, Intel Xeon).", "r²SCAN relaxation and single point of the cleaved cell, in our DFT code, 2 runs (108 atoms): 9,264 to 10,376 s each on 32 vCPUs (AMD EPYC, Intel Xeon).", "search for the weakest cut, by annealing on broken bonds and then on the learned potential PET-MAD, 2 runs (108 to 216 atoms): 218 to 330 s each on 16 vCPUs (AMD EPYC, Intel Xeon).", "r²SCAN relaxation and single point of the cleaved cell, in our DFT code, 3 runs (60 to 216 atoms): 149 to 1,423 s each on one H100.", "PBEsol relaxation of the bulk, in our DFT code (2 atoms): 27 s on 16 vCPUs (AMD EPYC).", "PBEsol single points of the bicrystal and the perfect crystal, in our DFT code (108 atoms): 42 s on one H100.", "PBEsol single point of the cleaved cell, in our DFT code (216 atoms): 169 s on one H100.", "RPBE relaxation of the bulk, in our DFT code (2 atoms): 26 s on 16 vCPUs (AMD EPYC).", "RPBE single points of the bicrystal and the perfect crystal, in our DFT code (108 atoms): 37 s on one H100.", "RPBE single point of the cleaved cell, in our DFT code (216 atoms): 195 s on one H100.", "r²SCAN single points of the bicrystal and the perfect crystal, in our DFT code, 2 runs (104 atoms): 139 to 180 s each on one H100.", "search for the perfect crystal's weakest flat cut, on the learned potential PET-MAD (60 atoms): 69 s on 8 vCPUs (AMD EPYC)."]}